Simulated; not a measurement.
{"material": "Cm ScAl₃N₄(010) [wurtzite (11-20)] on R-3m MgAl₂Se₄(0001)", "family": "junctions of semiconductors and insulators", "design": {"substrate": "MgAl2Se4", "film": "ScAl3N4", "fit": 1}, "method": "One abrupt interface between two stoichiometric slabs in vacuum, at 0 K, with the film strained to the substrate. Indices are on the axes of each space group's standard setting. Each crystal was relaxed beforehand in r²SCAN+rVV10 in VASP. The learned potential PET-MAD ranked its faces and endings, and with D3 chose the arrangement, and but for magnetic metals and some other magnets set the film's thinning and inner displacements and each slab's far face, which DFT holds as they are. r²SCAN+rVV10 in our DFT code (PAW, 480 eV, dipole correction) relaxed up to 6 Å on each side of the interface, and the same atoms of each slab alone, for up to three pairs of endings. The values are those of the pair with the highest work of separation less the cost of its two cuts, which is the potential's less what the bare slabs gain in DFT. Band edges are those of the unstrained bulk crystals in HSE06, plus any spin–orbit shift from r²SCAN in VASP, lined up by the atoms' potentials in each slab's middle, and followed to the interface along any field there.", "check_against_measurements": {"summary": "The valence offsets were compared with published measurements on 103 pairs, whatever face was measured, and the conduction offsets on 40, many of them derived from measured gaps. They were 0.91 and 0.93 eV off (root mean square). Half of the valence offsets were within 0.38 eV, but 19 missed by over 1 eV, and the worst by 3.9 eV. Sorted afterwards, those with a face that is said to be made neutral by a partly filled plane, or with a warning of a field, did no better than predicting no change, and those with a gap of over 6 eV were about 1.2 eV off. The work and the dipole are unchecked. About a fifth of the library was added after this comparison: most of its magnets, ordered alloys and semimetals, every crystal of over 24 atoms, and those with Pr, Nd or a noble gas.", "properties": {"valence offset": {"bar": "missed, with a mean error in a change of 0.92 eV, against a bar of 0.35 and 1.76 for predicting no change", "least_change_taken_as_resolved": "0.95 eV"}, "conduction offset": {"bar": "missed, with a mean error in a change of 0.70 eV, against a bar of 0.35 and 1.42 for predicting no change", "least_change_taken_as_resolved": "0.95 eV"}}}, "known_limit": "Our DFT code often warns that a k-mesh, which is shifted off Γ, lacks the crystal's symmetry. For 107 bulk crystals with that warning, the HSE06 gaps were within 0.1 eV of VASP's. Its effect on the slabs is untested.", "warnings": ["ScAl₃N₄ is a small ordered cell, which stands for a crystal whose mixed atoms are usually disordered. Its gap and band edges may differ from a random one's by a few tenths of an eV.", "Nothing tests how far the two crystals would react in time, or whether this interface could be grown. Other faces, endings or oxygen contents can give very different values."], "substrate": {"formula": "MgAl2Se4", "space_group": "R-3m", "lattice_lengths_A": [3.874, 3.874, 38.571], "face": "(0001)", "cells_in_the_ending": 1, "outer_planes_before_relaxing": "Se, Al at 1.1 Å", "on_the_relaxed_bare_face": "each element's outermost atom lies at a depth of 0.0 Å for Se, 1.1 Å for Al and 4.8 Å for Mg", "hse06_gap_eV": 1.96, "r2scan_rvv10_gap_without_spin_orbit_coupling_eV": 1.75, "spin_orbit_coupling_included": true, "bare_ionisation_energy_eV": 5.38, "bare_electron_affinity_eV": 3.42}, "film": {"formula": "ScAl3N4", "space_group": "Cm", "lattice_lengths_A": [11.554, 3.202, 5.592], "face": "(010)", "cells_in_the_ending": 1, "outer_planes_before_relaxing": "ScAl₃N₄, ScAl₃N₄ at 1.6 Å", "on_the_relaxed_bare_face": "each element's outermost atom lies at a depth of 0.0 Å for Sc, 0.1 Å for N and 0.5 Å for Al", "note": "The lattice lengths are the unstrained crystal's, and the bare levels the strained film's.", "hse06_gap_eV": 5.04, "r2scan_rvv10_gap_without_spin_orbit_coupling_eV": 4.23, "spin_orbit_coupling_included": false, "bare_ionisation_energy_eV": 6.08, "bare_electron_affinity_eV": 1.04}, "fit": "2 cells of ScAl₃N₄(010) on 9 of MgAl₂Se₄(0001), with [001] along [1-210], in 117.0 Å² and 318 atoms; the film is strained by +3.9% and −0.4% in the plane and −1.0% along its normal", "values": {"valence_offset_eV": -0.59, "conduction_offset_eV": 2.5, "work_of_separation_J_per_m2": 0.31, "shortest_distance_across_A": 2.99, "interface_dipole_eV": 0.11, "alignment": "straddling (type I), with the lower conduction edge in MgAl₂Se₄ and the higher valence edge in MgAl₂Se₄"}, "standard_errors": {}, "definitions": {"valence_offset_eV": "The film's valence edge less the substrate's.", "conduction_offset_eV": "The film's conduction edge less the substrate's.", "work_of_separation_J_per_m2": "The energy to part the interface into two relaxed slabs, with the film still strained.", "shortest_distance_across_A": "The shortest distance between an atom of the substrate and one of the film.", "interface_dipole_eV": "How far joining raises the film's levels against the substrate's, from where a common vacuum level puts them."}, "search": ["the learned potential PET-MAD, with D3's dispersion, relaxed 32 placings, and has a work of separation of 0.33 J/m² for this one", "MgAl₂Se₄ ends, before relaxing and in one cell of its face, in Se, Al at 1.1 Å", "ScAl₃N₄ ends, before relaxing and in one cell of its face, in ScAl₃N₄, ScAl₃N₄ at 1.6 Å", "ScAl₃N₄'s indices are on its ordered cell's axes, and its (010) is the (11-20) face of its parent wurtzite"], "other_endings": [], "bonding": "shortest distance across 2.99 Å (Sc–Se, the film's atom first); contacts within 1.17 times their covalent radii and 0.7 Å of both atoms' shortest: Sc–Se 1.7 per nm² at 2.99–3.18 Å", "structure": {"cell_A": [[11.622, 0.0, 0.0], [-5.811, 10.065, 0.0], [0.0, 0.0, 57.6]], "symbols": "Se Al Se Mg Se Al Se Se Al Se Mg Se Al Se Se Al Se Mg Se Al Se Se Al Se Mg Se Al Se Se Al Se Mg Se Al Se Se Al Se Mg Se Al Se Se Al Se Mg Se Al Se Se Al Se Mg Se Al Se Se Al Se Mg Se Al Se Se Al Se Mg Se Al Se Se Al Se Mg Se Al Se Se Al Se Mg Se Al Se Se Al Se Mg Se Al Se Se Al Se Mg Se Al Se Se Al Se Mg Se Al Se Se Al Se Mg Se Al Se Se Al Se Mg Se Al Se Se Al Se Mg Se Al Se Sc Al Al Al N N N N Sc Al Al Al N N N N Sc Al Al Al N N N N Sc Al Al Al N N N N Sc Al Al Al N N N N Sc Al Al Al N N N N Sc Al Al Al N N N N Sc Al Al Al N N N N Sc Al Al Al N N N N Sc Al Al Al N N N N Sc Al Al Al N N N N Sc Al Al Al N N N N Sc Al Al Al N N N N Sc Al Al Al N N N N Sc Al Al Al N N N N Sc Al Al Al N N N N Sc Al Al Al N N N N Sc Al Al Al N N N N Sc Al Al Al N N N N Sc Al Al Al N N N N Sc Al Al Al N N N N Sc Al Al Al N N N N Sc Al Al Al N N N N Sc Al Al Al N N N N", "substrate_atoms": 126, "positions_from_the_learned_potential_A": [[1.94, 1.1, 7.27], [0.0, 2.22, 8.33], [0.0, 2.24, 10.61], [1.94, 1.12, 12.05], [1.94, 3.36, 13.48], [-0.0, 0.0, 15.76], [1.94, 1.12, 16.81], [1.94, 3.36, 20.13], [1.94, 1.12, 21.18], [1.94, 1.12, 23.47], [0.0, 0.0, 24.9], [0.0, 2.25, 26.34], [-0.03, 2.23, 28.61], [11.59, 0.03, 29.69], [0.0, 4.46, 7.27], [-1.93, 5.58, 8.33], [-1.94, 5.59, 10.61], [0.0, 4.47, 12.05], [-0.0, 6.71, 13.48], [-1.94, 3.36, 15.76], [0.0, 4.47, 16.81], [-0.0, 6.71, 20.13], [0.0, 4.47, 21.18], [0.0, 4.47, 23.47], [9.69, 3.36, 24.9], [-1.95, 5.59, 26.34], [-1.95, 5.61, 28.61], [9.66, 3.35, 29.67], [-1.93, 7.81, 7.27], [-3.87, 8.93, 8.33], [-3.87, 8.95, 10.61], [-1.94, 7.83, 12.05], [-1.94, 10.07, 13.48], [-3.87, 6.71, 15.76], [-1.94, 7.83, 16.81], [-1.94, 10.07, 20.13], [-1.94, 7.83, 21.18], [-1.94, 7.83, 23.47], [7.75, 6.71, 24.9], [-3.87, 8.96, 26.36], [-3.87, 9.0, 28.63], [-3.87, 6.78, 29.68], [5.81, 1.1, 7.27], [3.88, 2.22, 8.33], [3.88, 2.24, 10.61], [5.81, 1.12, 12.05], [5.81, 3.36, 13.48], [3.87, 0.0, 15.76], [5.81, 1.12, 16.81], [5.81, 3.36, 20.13], [5.81, 1.12, 21.18], [5.81, 1.12, 23.47], [3.87, -0.0, 24.9], [3.88, 2.24, 26.36], [3.92, 2.21, 28.63], [3.9, 0.02, 29.72], [3.88, 4.46, 7.27], [1.94, 5.58, 8.33], [1.94, 5.59, 10.61], [3.87, 4.47, 12.05], [3.87, 6.71, 13.48], [1.94, 3.36, 15.76], [3.87, 4.47, 16.81], [3.87, 6.71, 20.13], [3.87, 4.47, 21.18], [3.87, 4.47, 23.47], [1.94, 3.36, 24.9], [1.95, 5.58, 26.36], [1.97, 5.64, 28.64], [1.95, 3.35, 29.67], [1.94, 7.81, 7.27], [0.0, 8.93, 8.33], [0.0, 8.95, 10.61], [1.94, 7.83, 12.05], [1.94, 10.07, 13.48], [0.0, 6.71, 15.76], [1.94, 7.83, 16.81], [1.94, 10.07, 20.13], [1.94, 7.83, 21.18], [1.94, 7.83, 23.47], [0.0, 6.71, 24.9], [-0.0, 8.95, 26.36], [0.01, 8.94, 28.64], [-0.01, 6.69, 29.66], [9.69, 1.1, 7.27], [7.75, 2.22, 8.33], [7.75, 2.24, 10.61], [9.69, 1.12, 12.05], [9.69, 3.36, 13.48], [7.75, 0.0, 15.76], [9.69, 1.12, 16.81], [9.69, 3.36, 20.13], [9.69, 1.12, 21.18], [9.69, 1.12, 23.47], [7.75, -0.0, 24.9], [7.75, 2.22, 26.28], [7.8, 2.2, 28.55], [1.97, 10.05, 29.67], [7.75, 4.46, 7.27], [5.81, 5.58, 8.33], [5.81, 5.59, 10.61], [7.75, 4.47, 12.05], [7.75, 6.71, 13.48], [5.81, 3.36, 15.76], [7.75, 4.47, 16.81], [7.75, 6.71, 20.13], [7.75, 4.47, 21.18], [7.75, 4.47, 23.47], [5.81, 3.36, 24.9], [5.82, 5.6, 26.35], [5.83, 5.65, 28.63], [5.9, 3.36, 29.61], [5.81, 7.81, 7.27], [3.88, 8.93, 8.33], [3.88, 8.95, 10.61], [5.81, 7.83, 12.05], [5.81, 10.07, 13.48], [3.87, 6.71, 15.76], [5.81, 7.83, 16.81], [5.81, 10.07, 20.13], [5.81, 7.83, 21.18], [5.81, 7.83, 23.47], [3.87, 6.71, 24.9], [3.88, 8.93, 26.34], [3.89, 8.93, 28.63], [3.9, 6.71, 29.73], [-1.61, 7.82, 50.33], [2.41, 0.01, 49.75], [3.91, 2.57, 49.87], [8.31, 5.15, 49.84], [-3.54, 8.31, 50.02], [4.06, 0.76, 49.96], [8.18, 3.4, 50.24], [-1.67, 5.88, 49.97], [1.21, 2.79, 48.69], [-0.7, 5.2, 48.55], [1.25, 7.69, 48.58], [5.17, 0.17, 48.55], [-0.82, 3.28, 48.55], [1.23, 5.72, 48.54], [-0.52, 8.36, 48.67], [7.03, 0.69, 48.5], [-1.66, 7.77, 47.04], [2.18, 0.11, 46.91], [4.1, 2.66, 46.95], [8.06, 5.2, 46.93], [-3.71, 8.26, 46.95], [4.11, 0.68, 46.95], [8.14, 3.31, 47.02], [-1.67, 5.69, 46.94], [1.22, 2.73, 45.39], [-0.74, 5.13, 45.39], [1.19, 7.69, 45.39], [5.14, 0.17, 45.39], [-0.82, 3.22, 45.39], [1.19, 5.71, 45.39], [-0.57, 8.35, 45.39], [7.03, 0.64, 45.39], [-1.69, 7.76, 43.81], [2.17, 0.1, 43.8], [4.09, 2.65, 43.81], [8.04, 5.2, 43.8], [-3.72, 8.25, 43.81], [4.1, 0.68, 43.8], [8.15, 3.31, 43.81], [-1.68, 5.67, 43.81], [1.22, 2.73, 42.22], [-0.74, 5.13, 42.22], [1.19, 7.69, 42.22], [5.14, 0.17, 42.22], [-0.82, 3.22, 42.22], [1.19, 5.71, 42.22], [-0.57, 8.35, 42.22], [7.03, 0.64, 42.22], [-1.69, 7.76, 40.64], [2.17, 0.1, 40.64], [4.09, 2.65, 40.64], [8.04, 5.2, 40.63], [-3.72, 8.25, 40.64], [4.1, 0.68, 40.64], [8.15, 3.31, 40.64], [-1.68, 5.67, 40.64], [1.22, 2.73, 39.05], [-0.74, 5.13, 39.05], [1.19, 7.69, 39.05], [5.14, 0.17, 39.05], [-0.82, 3.22, 39.05], [1.19, 5.71, 39.05], [-0.57, 8.35, 39.05], [7.03, 0.64, 39.05], [-1.69, 7.78, 37.44], [2.18, 0.11, 37.49], [4.09, 2.65, 37.48], [8.04, 5.18, 37.48], [-3.72, 8.26, 37.48], [4.11, 0.67, 37.48], [8.14, 3.3, 37.43], [-1.69, 5.69, 37.5], [1.23, 2.75, 35.79], [-0.73, 5.15, 35.96], [1.2, 7.7, 35.91], [5.16, 0.18, 35.92], [-0.82, 3.23, 35.92], [1.21, 5.72, 35.93], [-0.56, 8.35, 35.82], [7.04, 0.67, 35.94], [-1.69, 7.82, 34.16], [2.22, 0.17, 34.32], [4.15, 2.67, 34.32], [8.09, 5.2, 34.31], [-3.71, 8.31, 34.32], [4.13, 0.69, 34.34], [8.22, 3.34, 34.16], [-1.67, 5.73, 34.37], [1.34, 2.78, 32.52], [-0.46, 5.05, 33.14], [1.01, 7.63, 33.01], [5.39, 0.14, 33.04], [-0.58, 3.27, 32.88], [1.16, 5.82, 32.92], [-0.53, 8.45, 32.62], [7.02, 0.86, 32.92], [4.2, 7.82, 50.33], [8.22, 0.01, 49.75], [9.72, 2.57, 49.87], [2.5, 5.15, 49.84], [2.27, 8.31, 50.02], [9.87, 0.76, 49.96], [2.37, 3.4, 50.24], [4.14, 5.88, 49.97], [7.02, 2.79, 48.69], [5.11, 5.2, 48.55], [7.06, 7.69, 48.58], [10.98, 0.17, 48.55], [4.99, 3.28, 48.55], [7.04, 5.72, 48.54], [5.29, 8.36, 48.67], [1.22, 0.69, 48.5], [4.15, 7.77, 47.04], [7.99, 0.11, 46.91], [9.91, 2.66, 46.95], [2.25, 5.2, 46.93], [2.1, 8.26, 46.95], [9.92, 0.68, 46.95], [2.33, 3.31, 47.02], [4.14, 5.69, 46.94], [7.03, 2.73, 45.39], [5.07, 5.13, 45.39], [7.0, 7.69, 45.39], [10.95, 0.17, 45.39], [4.99, 3.22, 45.39], [7.0, 5.71, 45.39], [5.24, 8.35, 45.39], [1.22, 0.64, 45.39], [4.12, 7.76, 43.81], [7.98, 0.1, 43.8], [9.9, 2.65, 43.81], [2.23, 5.2, 43.8], [2.09, 8.25, 43.81], [9.91, 0.68, 43.8], [2.34, 3.31, 43.81], [4.13, 5.67, 43.81], [7.03, 2.73, 42.22], [5.07, 5.13, 42.22], [7.0, 7.69, 42.22], [10.95, 0.17, 42.22], [4.99, 3.22, 42.22], [7.0, 5.71, 42.22], [5.24, 8.35, 42.22], [1.22, 0.64, 42.22], [4.12, 7.76, 40.64], [7.98, 0.1, 40.64], [9.9, 2.65, 40.64], [2.23, 5.2, 40.63], [2.09, 8.25, 40.64], [9.91, 0.68, 40.64], [2.34, 3.31, 40.64], [4.13, 5.67, 40.64], [7.03, 2.73, 39.05], [5.07, 5.13, 39.05], [7.0, 7.69, 39.05], [10.95, 0.17, 39.05], [4.99, 3.22, 39.05], [7.0, 5.71, 39.05], [5.24, 8.35, 39.05], [1.22, 0.64, 39.05], [4.13, 7.78, 37.44], [7.98, 0.1, 37.48], [9.9, 2.65, 37.47], [2.23, 5.19, 37.49], [2.09, 8.25, 37.48], [9.91, 0.66, 37.47], [2.33, 3.31, 37.44], [4.12, 5.69, 37.51], [7.05, 2.75, 35.78], [5.07, 5.15, 35.97], [7.01, 7.69, 35.91], [10.99, 0.18, 35.93], [5.0, 3.24, 35.94], [7.0, 5.7, 35.91], [5.25, 8.35, 35.82], [1.25, 0.66, 35.93], [4.12, 7.83, 34.16], [8.01, 0.19, 34.32], [9.97, 2.66, 34.26], [2.27, 5.21, 34.32], [2.1, 8.33, 34.32], [9.96, 0.68, 34.33], [2.4, 3.35, 34.2], [4.12, 5.74, 34.39], [7.09, 2.79, 32.49], [5.31, 5.04, 33.17], [6.83, 7.59, 33.01], [11.23, 0.14, 33.01], [5.19, 3.27, 32.91], [6.95, 5.79, 32.93], [5.3, 8.44, 32.62], [1.25, 0.84, 32.91]], "relaxed_positions_A": [[1.94, 1.1, 7.27], [0.0, 2.22, 8.33], [0.0, 2.24, 10.61], [1.94, 1.12, 12.05], [1.94, 3.36, 13.48], [0.0, 0.0, 15.76], [1.94, 1.12, 16.81], [1.94, 3.36, 20.13], [1.94, 1.12, 21.18], [1.94, 1.12, 23.47], [0.0, 0.0, 24.9], [-0.0, 2.25, 26.33], [-0.04, 2.21, 28.61], [11.61, 0.02, 29.67], [0.0, 4.46, 7.27], [-1.93, 5.58, 8.33], [-1.94, 5.59, 10.61], [0.0, 4.47, 12.05], [0.0, 6.71, 13.48], [-1.94, 3.36, 15.76], [0.0, 4.47, 16.81], [0.0, 6.71, 20.13], [0.0, 4.47, 21.18], [0.0, 4.47, 23.47], [9.69, 3.36, 24.9], [-1.94, 5.59, 26.32], [-1.94, 5.61, 28.61], [9.65, 3.36, 29.66], [-1.93, 7.81, 7.27], [-3.87, 8.93, 8.33], [-3.87, 8.95, 10.61], [-1.94, 7.83, 12.05], [-1.94, 10.07, 13.48], [-3.87, 6.71, 15.76], [-1.94, 7.83, 16.81], [-1.94, 10.07, 20.13], [-1.94, 7.83, 21.18], [-1.94, 7.83, 23.47], [7.75, 6.71, 24.9], [-3.87, 8.96, 26.35], [-3.86, 8.98, 28.63], [-3.85, 6.75, 29.68], [5.81, 1.1, 7.27], [3.88, 2.22, 8.33], [3.88, 2.24, 10.61], [5.81, 1.12, 12.05], [5.81, 3.36, 13.48], [3.87, 0.0, 15.76], [5.81, 1.12, 16.81], [5.81, 3.36, 20.13], [5.81, 1.12, 21.18], [5.81, 1.12, 23.47], [3.87, 0.0, 24.9], [3.88, 2.24, 26.36], [3.91, 2.19, 28.64], [3.89, 0.01, 29.74], [3.88, 4.46, 7.27], [1.94, 5.58, 8.33], [1.94, 5.59, 10.61], [3.87, 4.47, 12.05], [3.87, 6.71, 13.48], [1.94, 3.36, 15.76], [3.87, 4.47, 16.81], [3.87, 6.71, 20.13], [3.87, 4.47, 21.18], [3.87, 4.47, 23.47], [1.94, 3.36, 24.9], [1.94, 5.58, 26.35], [1.94, 5.63, 28.64], [1.94, 3.33, 29.65], [1.94, 7.81, 7.27], [0.0, 8.93, 8.33], [0.0, 8.95, 10.61], [1.94, 7.83, 12.05], [1.94, 10.07, 13.48], [0.0, 6.71, 15.76], [1.94, 7.83, 16.81], [1.94, 10.07, 20.13], [1.94, 7.83, 21.18], [1.94, 7.83, 23.47], [0.0, 6.71, 24.9], [-0.01, 8.95, 26.36], [0.0, 8.93, 28.65], [-0.01, 6.69, 29.68], [9.69, 1.1, 7.27], [7.75, 2.22, 8.33], [7.75, 2.24, 10.61], [9.69, 1.12, 12.05], [9.69, 3.36, 13.48], [7.75, 0.0, 15.76], [9.69, 1.12, 16.81], [9.69, 3.36, 20.13], [9.69, 1.12, 21.18], [9.69, 1.12, 23.47], [7.75, 0.0, 24.9], [7.75, 2.22, 26.29], [7.79, 2.19, 28.56], [1.96, 10.04, 29.67], [7.75, 4.46, 7.27], [5.81, 5.58, 8.33], [5.81, 5.59, 10.61], [7.75, 4.47, 12.05], [7.75, 6.71, 13.48], [5.81, 3.36, 15.76], [7.75, 4.47, 16.81], [7.75, 6.71, 20.13], [7.75, 4.47, 21.18], [7.75, 4.47, 23.47], [5.81, 3.36, 24.9], [5.82, 5.59, 26.35], [5.84, 5.63, 28.64], [5.89, 3.34, 29.62], [5.81, 7.81, 7.27], [3.88, 8.93, 8.33], [3.88, 8.95, 10.61], [5.81, 7.83, 12.05], [5.81, 10.07, 13.48], [3.87, 6.71, 15.76], [5.81, 7.83, 16.81], [5.81, 10.07, 20.13], [5.81, 7.83, 21.18], [5.81, 7.83, 23.47], [3.87, 6.71, 24.9], [3.88, 8.93, 26.34], [3.88, 8.92, 28.63], [3.88, 6.69, 29.73], [-1.63, 7.82, 50.35], [2.39, 0.01, 49.76], [3.89, 2.56, 49.88], [8.3, 5.15, 49.86], [-3.56, 8.31, 50.03], [4.04, 0.76, 49.98], [8.16, 3.4, 50.25], [-1.69, 5.88, 49.98], [1.2, 2.78, 48.71], [-0.72, 5.2, 48.57], [1.23, 7.69, 48.6], [5.15, 0.17, 48.57], [-0.84, 3.28, 48.56], [1.21, 5.71, 48.56], [-0.53, 8.36, 48.68], [7.01, 0.69, 48.52], [-1.68, 7.77, 47.05], [2.16, 0.1, 46.93], [4.08, 2.66, 46.97], [8.04, 5.2, 46.94], [-3.73, 8.26, 46.97], [4.09, 0.67, 46.97], [8.12, 3.31, 47.04], [-1.69, 5.69, 46.95], [1.2, 2.72, 45.41], [-0.76, 5.13, 45.41], [1.17, 7.68, 45.41], [5.12, 0.16, 45.4], [-0.84, 3.22, 45.41], [1.18, 5.71, 45.4], [-0.59, 8.34, 45.41], [7.01, 0.63, 45.41], [-1.71, 7.76, 43.82], [2.15, 0.09, 43.82], [4.07, 2.65, 43.82], [8.02, 5.2, 43.82], [-3.74, 8.25, 43.82], [4.08, 0.67, 43.82], [8.13, 3.31, 43.82], [-1.7, 5.67, 43.82], [1.2, 2.72, 42.24], [-0.76, 5.13, 42.24], [1.17, 7.68, 42.24], [5.12, 0.16, 42.24], [-0.84, 3.22, 42.24], [1.18, 5.71, 42.24], [-0.59, 8.34, 42.24], [7.01, 0.63, 42.24], [-1.71, 7.76, 40.65], [2.15, 0.09, 40.65], [4.07, 2.65, 40.65], [8.02, 5.2, 40.65], [-3.74, 8.25, 40.65], [4.08, 0.67, 40.65], [8.13, 3.31, 40.65], [-1.7, 5.67, 40.65], [1.2, 2.72, 39.07], [-0.76, 5.13, 39.07], [1.17, 7.68, 39.07], [5.12, 0.16, 39.07], [-0.84, 3.22, 39.07], [1.18, 5.71, 39.07], [-0.59, 8.34, 39.07], [7.01, 0.63, 39.07], [-1.7, 7.79, 37.45], [2.15, 0.11, 37.5], [4.08, 2.64, 37.49], [8.02, 5.18, 37.5], [-3.74, 8.26, 37.49], [4.09, 0.66, 37.49], [8.12, 3.29, 37.45], [-1.71, 5.7, 37.51], [1.22, 2.76, 35.79], [-0.75, 5.15, 35.98], [1.19, 7.69, 35.93], [5.16, 0.17, 35.95], [-0.83, 3.24, 35.94], [1.19, 5.71, 35.93], [-0.57, 8.35, 35.83], [7.04, 0.68, 35.94], [-1.69, 7.83, 34.16], [2.21, 0.17, 34.34], [4.15, 2.66, 34.33], [8.09, 5.2, 34.31], [-3.71, 8.31, 34.33], [4.13, 0.69, 34.35], [8.22, 3.34, 34.17], [-1.67, 5.74, 34.37], [1.36, 2.78, 32.53], [-0.45, 5.05, 33.15], [1.02, 7.63, 33.01], [5.39, 0.15, 33.04], [-0.56, 3.28, 32.91], [1.18, 5.83, 32.92], [-0.52, 8.46, 32.61], [7.02, 0.88, 32.93], [4.18, 7.82, 50.35], [8.2, 0.01, 49.76], [9.7, 2.56, 49.88], [2.48, 5.15, 49.86], [2.25, 8.31, 50.03], [9.85, 0.76, 49.98], [2.35, 3.4, 50.25], [4.12, 5.88, 49.98], [7.01, 2.78, 48.71], [5.09, 5.2, 48.57], [7.04, 7.69, 48.6], [10.96, 0.17, 48.57], [4.97, 3.28, 48.56], [7.02, 5.71, 48.56], [5.28, 8.36, 48.68], [1.2, 0.69, 48.52], [4.13, 7.77, 47.05], [7.97, 0.1, 46.93], [9.89, 2.66, 46.97], [2.23, 5.2, 46.94], [2.08, 8.26, 46.97], [9.91, 0.67, 46.97], [2.31, 3.31, 47.04], [4.12, 5.69, 46.95], [7.01, 2.72, 45.41], [5.05, 5.13, 45.41], [6.98, 7.68, 45.41], [10.93, 0.16, 45.4], [4.98, 3.22, 45.41], [6.99, 5.71, 45.4], [5.22, 8.34, 45.41], [1.2, 0.63, 45.41], [4.1, 7.76, 43.82], [7.96, 0.09, 43.82], [9.88, 2.65, 43.82], [2.21, 5.2, 43.82], [2.07, 8.25, 43.82], [9.89, 0.67, 43.82], [2.32, 3.31, 43.82], [4.11, 5.67, 43.82], [7.01, 2.72, 42.24], [5.05, 5.13, 42.24], [6.98, 7.68, 42.24], [10.93, 0.16, 42.24], [4.98, 3.22, 42.24], [6.99, 5.71, 42.24], [5.22, 8.34, 42.24], [1.2, 0.63, 42.24], [4.1, 7.76, 40.65], [7.96, 0.09, 40.65], [9.88, 2.65, 40.65], [2.21, 5.2, 40.65], [2.07, 8.25, 40.65], [9.89, 0.67, 40.65], [2.32, 3.31, 40.65], [4.11, 5.67, 40.65], [7.01, 2.72, 39.07], [5.05, 5.13, 39.07], [6.98, 7.68, 39.07], [10.93, 0.16, 39.07], [4.98, 3.22, 39.07], [6.99, 5.71, 39.07], [5.22, 8.34, 39.07], [1.2, 0.63, 39.07], [4.11, 7.79, 37.45], [7.97, 0.11, 37.5], [9.89, 2.64, 37.48], [2.21, 5.18, 37.5], [2.07, 8.27, 37.49], [9.9, 0.66, 37.49], [2.31, 3.3, 37.45], [4.1, 5.7, 37.52], [7.04, 2.77, 35.78], [5.07, 5.15, 35.99], [7.0, 7.68, 35.92], [10.97, 0.17, 35.94], [4.99, 3.24, 35.96], [7.01, 5.7, 35.93], [5.24, 8.35, 35.83], [1.23, 0.67, 35.94], [4.12, 7.84, 34.17], [8.01, 0.19, 34.33], [9.97, 2.67, 34.29], [2.28, 5.21, 34.33], [2.09, 8.34, 34.34], [9.95, 0.69, 34.32], [2.41, 3.35, 34.21], [4.13, 5.76, 34.4], [7.09, 2.8, 32.51], [5.32, 5.06, 33.17], [6.83, 7.6, 33.0], [11.24, 0.13, 33.03], [5.19, 3.29, 32.94], [6.96, 5.79, 32.92], [5.29, 8.44, 32.6], [1.26, 0.84, 32.92]], "largest_force_eV_per_A": 0.034}, "run_times": ["structure search with the learned potential PET-MAD and D3 (318 atoms): 731 s on 16 vCPUs (AMD EPYC).", "r²SCAN+rVV10 potentials and edges of a bulk crystal in our DFT code, 2 runs (7 to 8 atoms): 4 to 10 s each on 16 vCPUs (AMD EPYC).", "HSE06 band edges of a bulk crystal in our DFT code, 2 runs (7 to 8 atoms): 8 to 10 s each on 16 vCPUs (AMD EPYC).", "r²SCAN+rVV10 relaxation of a slab in our DFT code, 3 runs (126 to 318 atoms): 72 to 1,536 s each on 16 vCPUs (AMD EPYC, Intel Xeon).", "r²SCAN+rVV10 single point of a slab in our DFT code, 3 runs (126 to 318 atoms): 49 to 314 s each on 16 vCPUs (AMD EPYC)."]}